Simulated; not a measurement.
{"subject": "Segregation of H to the Σ11 (332)[1-10] symmetric tilt boundary of Mo (bcc)", "series": ["Guests at the Σ11 (332)[1-10] symmetric tilt boundary of Mo (bcc), in which the guest changes", "H at the grain boundaries of Mo (bcc), in which the boundary changes", "H at the Σ11 (332)[1-10] symmetric tilt boundary of bcc metals, in which the host changes"], "method": "Plane-wave PAW r²SCAN, at a cutoff of 510 eV, with no spin–orbit coupling, zero-point energy or entropy. The periodic cell has 152 sites and one guest for every 0.93 nm² of the boundary, 10.3 Å from its images. Its size is fixed, and its second boundary, whose atoms are held, is 13.0 Å away. The learned potential PET-MAD proposed forms at the boundary from 54 starts. r²SCAN relaxed 7 of those forms, mostly the likeliest to be lowest. The perfect crystal, in a cell of 128 sites, was searched likewise. The starts had the guest both on sites and in holes, and an atom that it replaces goes to the perfect crystal. A guest beside a vacancy wasn't tried, and a large one may lie lower there. Relaxations ran to 0.015 eV/Å, looser than the program's default, on 4 k-points with a Gaussian smearing of 0.25 eV. Each energy is a single point on 24 k-points, at a smearing of 0.15 eV, with a search for lower electronic states, extrapolated to no smearing. In those the program solves a few k-points and interpolates to the rest, which isn't its default, and the search's trials take a coarser mesh. The other cells' meshes are about as dense. The other methods are such single points on r²SCAN's lowest structures, scaled to their own volume of Mo: PBEsol (480 eV, lengths × 0.9932) and RPBE (480 eV, lengths × 1.008). Neighbours are an element's atoms up to 1.25 times as far as its nearest. A segregation energy is a form's energy less that of the guest's lowest form in the perfect crystal, so a negative one means that the boundary binds it. Whether the guest would dissolve or precipitate isn't tested.", "known_errors": "In our tests on 14 cases in metals, twice the area moved the lowest segregation energy by 0.04 eV on average (6% of the mean size, and at most 0.20 eV), and the change in the work of separation by 0.05 eV on average (5% of the mean size, and at most 0.39 eV). Harder searches on other potentials found a form over 0.05 eV lower, in the bulk or at the boundary, in none of 40 random cases, and on the faces in 1 of 40.", "lab_check": "This sort missed its lab check, of segregation energies in metals. Differences between guests' enthalpies in one metal were off by 0.43 eV, or 139% of their measured size. The median of three of our higher-energy boundaries stood for a polycrystal. Ours is the lowest site's energy at 0 K, while a measurement is made hot, and averages over many sites.", "clean_boundary": {"method": "r²SCAN", "crystal": "bcc", "sigma": 11, "disorientation_deg": 50.48, "energy_J_m2": 1.934, "excess_volume_A": 0.22, "work_of_separation_J_m2": 4.58, "roomiest_hole_radius_A": 2.0, "roomiest_hole_radius_in_the_bulk_A": 1.76, "repeat_in_coincidence_cells": 1, "found_by": "A search of 5,443 trials on interatomic potentials, ranked by the learned PET-MAD, varied the grains' slide, the boundary's number of atoms and its repeat, at the crystal's composition. r²SCAN relaxed the lowest candidates, and this is the lowest of those that ended soundly, or the simplest that ties with it. Another form lies within 3% of its energy."}, "in_the_perfect_crystal": [{"form": "interstitial", "r²SCAN": {"nearest_site_of_the_clean_cell_A": 1.76, "guest_to_neighbours_A": {"Mo": [1.83, 1.83, 1.83, 1.83]}, "guest_Voronoi_volume_A3": 8.8, "largest_move_of_the_host_A": 0.07, "guest_Bader_charge_e": -0.56}}], "at_the_boundary": [{"form": "interstitial, 0.6 Å from the plane", "such_places_per_nm2": 17.18, "r²SCAN": {"nearest_site_of_the_clean_cell_A": 1.91, "guest_to_neighbours_A": {"Mo": [1.98, 2.02, 2.03, 2.14, 2.23, 2.32]}, "guest_Voronoi_volume_A3": 10.0, "largest_move_of_the_host_A": 0.1, "guest_Bader_charge_e": -0.48, "segregation_energy_eV": -0.83}}, {"form": "interstitial, 0.7 Å from the plane", "such_places_per_nm2": 8.59, "r²SCAN": {"nearest_site_of_the_clean_cell_A": 1.77, "guest_to_neighbours_A": {"Mo": [1.9, 1.94, 1.98, 2.0]}, "guest_Voronoi_volume_A3": 10.7, "largest_move_of_the_host_A": 0.13, "guest_Bader_charge_e": -0.52, "segregation_energy_eV": -0.78}}, {"form": "interstitial, 1.9 Å from the plane", "such_places_per_nm2": 8.59, "r²SCAN": {"nearest_site_of_the_clean_cell_A": 1.44, "guest_to_neighbours_A": {"Mo": [1.94, 1.97, 2.01, 2.04]}, "guest_Voronoi_volume_A3": 11.1, "largest_move_of_the_host_A": 0.66, "guest_Bader_charge_e": -0.51, "segregation_energy_eV": -0.62}}, {"form": "interstitial, 2.0 Å from the plane", "such_places_per_nm2": 17.18, "r²SCAN": {"nearest_site_of_the_clean_cell_A": 1.44, "guest_to_neighbours_A": {"Mo": [1.95, 2.0, 2.04, 2.11, 2.21, 2.44]}, "guest_Voronoi_volume_A3": 9.9, "largest_move_of_the_host_A": 0.69, "guest_Bader_charge_e": -0.49, "segregation_energy_eV": -0.57}}, {"form": "interstitial, 0.6 Å from the plane", "such_places_per_nm2": 17.18, "r²SCAN": {"nearest_site_of_the_clean_cell_A": 1.65, "guest_to_neighbours_A": {"Mo": [1.81, 1.82, 1.83, 1.89]}, "guest_Voronoi_volume_A3": 9.5, "largest_move_of_the_host_A": 0.16, "guest_Bader_charge_e": -0.55, "segregation_energy_eV": -0.32}}, {"form": "interstitial, 3.2 Å from the plane", "such_places_per_nm2": 8.59, "r²SCAN": {"nearest_site_of_the_clean_cell_A": 1.22, "guest_to_neighbours_A": {"Mo": [1.95, 1.97, 2.08, 2.1, 2.41]}, "guest_Voronoi_volume_A3": 11.2, "largest_move_of_the_host_A": 0.9, "guest_Bader_charge_e": -0.5, "segregation_energy_eV": -0.29}}], "lowest_form": {"segregation_energy_eV": {"r²SCAN": -0.83, "PBEsol": -0.85, "RPBE": -0.77}, "agreement": "The methods agree on the sign. In r²SCAN, PBEsol and RPBE the boundary binds the guest. They span 0.08 eV, or 9% of the largest."}, "cohesion": {"method": "The cell is parted at the weakest cut that was found for the clean boundary (others may be as weak) by 13 Å of vacuum, with a dipole correction, and relaxed. The change in the work of separation is the guest's energy on the faces less that in its lowest form at the boundary (Rice and Wang's measure), so a positive one strengthens it and a negative one embrittles it. This is ideal brittle parting, with no plasticity, and it matters only as far as the guest gathers there. r²SCAN relaxed 5 of the potential's forms on the faces.", "lab_check": "This sort passed its lab check, of the sign of a guest's effect on cohesion in metals. Most of those measurements are loose, and the size of the change is unchecked.", "with_the_guest_in_its_lowest_form_on_or_just_under_either_face": {"form": "added, 1.1 Å beyond the outermost plane of a face", "r²SCAN": {"guest_to_neighbours_A": {"Mo": [1.89, 1.91]}, "largest_move_of_the_host_A": 0.09, "guest_Bader_charge_e": -0.49, "change_in_work_function_eV": 0.08, "segregation_energy_eV": -1.41}, "change_in_work_of_separation_eV_per_guest": {"r²SCAN": -0.58, "PBEsol": -0.45, "RPBE": -0.58}, "at_this_coverage": {"r²SCAN": {"J_m2": -0.1, "percent_of_the_clean_work": -2.2}}, "agreement": "The methods agree on the sign. In r²SCAN, PBEsol and RPBE it lowers the work of separation of the boundary. They span 0.13 eV, or 22% of the largest."}, "with_the_guest_left_where_that_cut_finds_it": "the same form"}, "structure": {"about": "The lowest form at the boundary, relaxed in r²SCAN, in Å, from the guest outwards. The boundary is normal to z.", "cell": [[8.912, 5.225, 0.0], [-8.912, 5.225, 0.0], [0.0, 0.0, 25.967]], "atoms": "H 0.00 0.00 0.00; Mo 1.43 -0.51 1.28; Mo 1.38 -0.73 -1.29; Mo -0.89 0.72 -1.68; Mo -0.85 -1.94 0.34; Mo -0.85 0.94 1.84; Mo 1.37 1.88 0.03; Mo -3.08 -0.49 1.24; Mo -0.85 3.30 0.33; Mo -3.09 -0.72 -1.29; Mo 1.37 2.15 -2.50; Mo -0.85 -1.43 3.16; Mo -3.07 1.88 0.02; Mo -0.86 -1.65 -3.10; Mo 1.38 -3.35 0.02; Mo 1.39 2.39 2.52; Mo 3.60 0.69 -1.60; Mo 1.38 -0.21 -3.79; Mo 1.39 -2.84 2.53; Mo 1.39 0.00 3.88; Mo 3.62 -1.95 0.32; Mo 3.62 0.95 1.83; Mo 1.37 -3.08 -2.50; Mo -3.10 2.15 -2.50; Mo -3.08 -3.34 0.02; Mo -3.08 2.39 2.52; Mo -0.86 1.20 -4.43; Mo -0.85 -4.28 1.82; Mo -0.86 3.58 -3.09; Mo -0.85 1.43 4.51; Mo -0.86 -4.53 -1.60; Mo -3.08 -2.83 2.52; Mo -3.09 -0.21 -3.79; Mo -3.08 0.00 3.87; Mo -0.85 3.80 3.16; Mo 3.62 -1.43 3.16; Mo 3.59 -1.65 -3.09; Mo -3.08 -3.08 -2.50; Mo -5.32 0.69 -1.60; Mo -5.32 -1.94 0.32; Mo -5.30 0.94 1.82; Mo 3.60 1.20 -4.42; Mo 1.38 -2.37 5.19; Mo 1.37 -2.60 -5.13; Mo 1.37 2.63 -5.13; Mo 3.61 1.43 4.52; Mo -0.86 -1.17 -5.78; Mo -0.85 -3.80 4.51; Mo 5.84 -0.48 1.24; Mo -0.85 -0.94 5.86; Mo 5.83 -0.72 -1.28; Mo -0.86 -4.03 -4.42; Mo 1.38 2.86 5.19; Mo -5.30 -1.43 3.16; Mo -5.31 -1.65 -3.09; Mo -3.07 -2.37 5.19; Mo -3.08 -2.60 -5.13; Mo -3.09 2.63 -5.13; Mo 1.37 0.26 -6.46; Mo -3.07 2.86 5.19; Mo 1.38 0.49 6.54; Mo 3.60 -1.17 -5.78; Mo 5.83 -0.21 -3.78; Mo 3.61 -0.94 5.87; Mo 5.84 0.01 3.86; Mo -5.32 1.20 -4.42; Mo -5.30 1.43 4.51; Mo -0.86 4.05 -5.78; Mo -3.08 0.26 -6.46; Mo -3.08 0.48 6.54; Mo -0.85 4.28 5.86; Mo -0.86 1.68 -7.13; Mo -0.85 1.91 7.21; Mo -7.53 -0.49 1.24; Mo -7.54 -0.72 -1.29; Mo -5.31 -1.17 -5.78; Mo -5.30 -0.94 5.86; Mo -0.85 -3.31 7.21; Mo -0.86 -3.54 -7.13; Mo 3.60 1.68 -7.13; Mo 1.37 -2.12 -7.80; Mo 1.38 -1.89 7.86; Mo 3.61 1.91 7.21; Mo -7.54 -0.21 -3.78; Mo -7.53 0.00 3.86; Mo 1.37 3.11 -7.80; Mo -0.85 -0.69 -8.48; Mo -0.85 -0.46 8.57; Mo 1.38 3.34 7.86; Mo -3.08 -2.12 -7.80; Mo -3.08 -1.89 7.86; Mo 5.83 0.26 -6.46; Mo 5.84 0.49 6.54; Mo -3.08 3.11 -7.80; Mo -5.31 1.68 -7.13; Mo -3.08 3.34 7.86; Mo -5.30 1.91 7.21; Mo 3.60 -0.69 -8.48; Mo 1.37 0.73 -9.13; Mo 3.61 -0.46 8.57; Mo 1.38 0.95 9.20; Mo -0.85 4.54 -8.48; Mo -3.09 0.73 -9.13; Mo -3.08 0.95 9.20; Mo -7.54 0.26 -6.46; Mo -7.53 0.49 6.54; Mo -5.31 -0.69 -8.48; Mo -5.31 -0.46 8.57; Mo -0.86 2.16 -9.83; Mo -0.85 2.40 9.90; Mo 1.38 -4.27 9.20; Mo -0.85 -2.82 9.90; Mo -0.86 -3.06 -9.83; Mo 1.37 -1.39 10.48; Mo 1.37 -1.65 -10.47; Mo 3.60 2.16 -9.83; Mo 3.60 2.40 9.90; Mo 5.83 0.73 -9.12; Mo 3.60 -2.82 9.90; Mo 3.60 -3.06 -9.83; Mo 5.83 0.95 9.20; Mo -3.08 -1.39 10.48; Mo -3.08 -1.65 -10.47; Mo 1.37 3.57 -10.47; Mo -0.86 -0.21 -11.16; Mo 1.37 3.83 10.48; Mo -0.85 0.06 11.39; Mo 3.60 -0.21 -11.16; Mo 8.06 -0.45 8.57; Mo -7.54 0.73 -9.12; Mo 1.37 1.47 11.70; Mo 1.37 1.22 -11.75; Mo 3.60 0.06 11.39; Mo 5.83 -1.39 10.48; Mo 5.83 -1.65 -10.47; Mo -3.08 1.47 11.70; Mo -3.08 1.22 -11.75; Mo 1.37 -3.76 11.70; Mo -5.31 -0.21 -11.16; Mo 1.37 -4.01 -11.75; Mo -5.31 0.06 11.39; Mo -0.85 -2.56 -12.66; Mo -0.85 2.67 -12.66; Mo 1.37 -1.14 -12.96; Mo 5.83 1.47 11.70; Mo 5.83 1.22 -11.75; Mo -3.08 -1.14 -12.96; Mo 3.60 -2.56 -12.66; Mo 3.60 2.67 -12.66; Mo 1.37 4.08 -12.96; Mo 8.06 -0.21 -11.16; Mo 8.06 0.06 11.39; Mo 5.83 -1.14 -12.96"}, "run_times": ["relaxations with the learned potential PET-MAD, which propose the guest's sites, 3 runs (128 to 152 atoms): 63 to 304 s each on 16 vCPUs (AMD EPYC).", "r²SCAN relaxation, 3 runs (128 to 129 atoms): 151 to 227 s each on 8 vCPUs (AMD EPYC).", "r²SCAN single point, with a search for lower electronic states, in the DFT code, 5 runs (128 to 153 atoms): 35 to 70 s each on one H200.", "PBEsol stresses of the perfect crystal, for its lattice, in the DFT code (1 atoms): 5 s on 16 vCPUs (AMD EPYC).", "PBEsol single point, with a search for lower electronic states, in the DFT code, 5 runs (129 to 153 atoms): 25 to 35 s each on one H200.", "PBEsol single point, with a search for lower electronic states, in the DFT code (128 atoms): 269 s on 16 vCPUs (AMD EPYC).", "RPBE stresses of the perfect crystal, for its lattice, in the DFT code (1 atoms): 4 s on 16 vCPUs (AMD EPYC).", "RPBE single point, with a search for lower electronic states, in the DFT code, 5 runs (129 to 153 atoms): 21 to 47 s each on one H200.", "RPBE single point, with a search for lower electronic states, in the DFT code (128 atoms): 164 s on 16 vCPUs (AMD EPYC).", "r²SCAN relaxation, 6 runs (152 atoms): 225 to 753 s each on 16 vCPUs (AMD EPYC, Intel Xeon).", "r²SCAN relaxation, 13 runs (152 to 153 atoms): 13 to 24 s each on one H200.", "r²SCAN single point, with a search for lower electronic states, in the DFT code, 7 runs (152 to 153 atoms): 971 to 1,764 s each on 16 vCPUs (AMD EPYC, Intel Xeon)."]}